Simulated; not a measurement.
{"series": "Ta clusters on bare MgO(100)", "what_changes": "the number of atoms", "about": "These values are gathered from the members' own records, and the series may have further members that aren't given here. A pair of members is compared in the methods that have both. The methods disagree on it if two put it in opposite orders, each by more than any stated margin, and it's otherwise too close to tell if one is within that margin. Signs are counted likewise. A percentage is null where the mean size is within the margin. Agreement between methods doesn't show that they're right.", "quantities": [{"quantity": "binding of the last atom, against a lone adatom, in eV", "methods_and_checks": ["Slab DFT in our DFT code, on the lowest flat and heaped clusters that a search with learned potentials and DFT found. Each semilocal method relaxed those, and any hybrid's or VASP's values are single points. A positive binding is a gain. One that breaks or much stretches a bond of the slab counts as reacted, and is used only where no other was found, or where most clusters react. A cluster is heaped if an atom sits on top of others, or stands over 1.2 Å above one and clearly further from the slab, so an upright one counts. Any other is called flat, and can be tilted, puckered or even three-dimensional. Either may be a saddle. This method missed our own marks against measurements. In r²SCAN+rVV10, dimers' binding on metals had a median error of 47% (0.09 eV; always guessing the measured median gives 34%), too strong in 6 of 14, with the right sign in 10 of 11 changes over 0.1 eV. Lone atoms' binding, nearly all on metals, had a median error of 26% (0.53 eV; always guessing the measured median gives 15%), too strong in 21 of 26, with the right sign in 48 of 62 changes over 0.1 eV. Whether the flat cluster of six is the lower gave the observed wetting in 50 of 59 pairs, and wrongly said 'wets' in 9 and 'does not wet' in 0, while guessing that metals alone are wetted gets 50. No nitride, silica or passivated face was among these. The search can miss a form's lowest cluster, and the slab, its mesh or a sheet's cell can be too small. A search of twice the effort from another seed, on 25 random pairs whose surface mostly stays intact, ended over 0.1 eV lower for 8 of 129 structures and as much higher for 1 (by at most 1.2 eV, or 11% of that one's binding against free atoms). It found 6 forms that the first hadn't, and missed 3. With a denser mesh (and a metal one layer thicker) or a wider sheet, the binding per atom of 12 clusters of four against free atoms moved by at most 0.09 eV (2%). Heaped less flat moved by at most 0.11 eV (10% of its mean size), but for one case whose new search missed the lowest heap, by 2.0 eV."], "members": [{"member": "2 atoms", "r²SCAN+rVV10": 3.78, "PBEsol": 4.53, "rev-vdW-DF2": 4.13, "HSE06+D3(BJ)": 3.47}, {"member": "3 atoms", "r²SCAN+rVV10": 3.44, "PBEsol": 3.7, "rev-vdW-DF2": 3.52}, {"member": "4 atoms", "r²SCAN+rVV10": 5.13, "PBEsol": 5.83, "rev-vdW-DF2": 5.27}, {"member": "5 atoms", "note": "Its flat form's atoms differ in height by 1.1 Å, so that form isn't a level layer. Its own record lists doubts.", "r²SCAN+rVV10": 4.64, "PBEsol": 5.16, "rev-vdW-DF2": 4.91}, {"member": "6 atoms", "note": "Its flat form's atoms differ in height by 1.0 Å, so that form isn't a level layer. Its own record lists doubts.", "r²SCAN+rVV10": 4.27, "PBEsol": 4.75, "rev-vdW-DF2": 4.39}], "agreement": {"margin": 0.05, "all methods": {"on_each_member's_sign": {"agree": 5, "disagree": 0}, "on_each_pair's_order": {"agree": 10, "disagree": 0}}, "PBEsol against r²SCAN+rVV10": {"on_each_member's_sign": {"agree": 5, "disagree": 0}, "on_each_pair's_order": {"agree": 10, "disagree": 0}, "mean_difference": 0.542, "mean_absolute_difference_as_percent_of_the_mean_size": 12.7, "mean_absolute_difference_in_changes_between_members_as_percent_of_their_mean_size": 28.3}, "rev-vdW-DF2 against r²SCAN+rVV10": {"on_each_member's_sign": {"agree": 5, "disagree": 0}, "on_each_pair's_order": {"agree": 10, "disagree": 0}, "mean_difference": 0.192, "mean_absolute_difference_as_percent_of_the_mean_size": 4.5, "mean_absolute_difference_in_changes_between_members_as_percent_of_their_mean_size": 16.3}}}, {"quantity": "energy per atom over the bulk metal, in eV", "methods_and_checks": ["Slab DFT in our DFT code, on the lowest flat and heaped clusters that a search with learned potentials and DFT found. Each semilocal method relaxed those, and any hybrid's or VASP's values are single points. A positive binding is a gain. One that breaks or much stretches a bond of the slab counts as reacted, and is used only where no other was found, or where most clusters react. A cluster is heaped if an atom sits on top of others, or stands over 1.2 Å above one and clearly further from the slab, so an upright one counts. Any other is called flat, and can be tilted, puckered or even three-dimensional. Either may be a saddle. This method missed our own marks against measurements. In r²SCAN+rVV10, dimers' binding on metals had a median error of 47% (0.09 eV; always guessing the measured median gives 34%), too strong in 6 of 14, with the right sign in 10 of 11 changes over 0.1 eV. Lone atoms' binding, nearly all on metals, had a median error of 26% (0.53 eV; always guessing the measured median gives 15%), too strong in 21 of 26, with the right sign in 48 of 62 changes over 0.1 eV. Whether the flat cluster of six is the lower gave the observed wetting in 50 of 59 pairs, and wrongly said 'wets' in 9 and 'does not wet' in 0, while guessing that metals alone are wetted gets 50. No nitride, silica or passivated face was among these. The search can miss a form's lowest cluster, and the slab, its mesh or a sheet's cell can be too small. A search of twice the effort from another seed, on 25 random pairs whose surface mostly stays intact, ended over 0.1 eV lower for 8 of 129 structures and as much higher for 1 (by at most 1.2 eV, or 11% of that one's binding against free atoms). It found 6 forms that the first hadn't, and missed 3. With a denser mesh (and a metal one layer thicker) or a wider sheet, the binding per atom of 12 clusters of four against free atoms moved by at most 0.09 eV (2%). Heaped less flat moved by at most 0.11 eV (10% of its mean size), but for one case whose new search missed the lowest heap, by 2.0 eV."], "members": [{"member": "2 atoms", "r²SCAN+rVV10": 4.47, "PBEsol": 4.46, "rev-vdW-DF2": 4.29}, {"member": "3 atoms", "r²SCAN+rVV10": 3.95, "PBEsol": 3.98, "rev-vdW-DF2": 3.8}, {"member": "4 atoms", "r²SCAN+rVV10": 3.27, "PBEsol": 3.21, "rev-vdW-DF2": 3.12}, {"member": "5 atoms", "note": "Its flat form's atoms differ in height by 1.1 Å, so that form isn't a level layer. Its own record lists doubts.", "r²SCAN+rVV10": 2.96, "PBEsol": 2.88, "rev-vdW-DF2": 2.79}, {"member": "6 atoms", "note": "Its flat form's atoms differ in height by 1.0 Å, so that form isn't a level layer. Its own record lists doubts.", "r²SCAN+rVV10": 2.81, "PBEsol": 2.73, "rev-vdW-DF2": 2.65}], "agreement": {"margin": 0.04, "all methods": {"on_each_member's_sign": {"agree": 5, "disagree": 0}, "on_each_pair's_order": {"agree": 10, "disagree": 0}}, "PBEsol against r²SCAN+rVV10": {"on_each_member's_sign": {"agree": 5, "disagree": 0}, "on_each_pair's_order": {"agree": 10, "disagree": 0}, "mean_difference": -0.04, "mean_absolute_difference_as_percent_of_the_mean_size": 1.5, "mean_absolute_difference_in_changes_between_members_as_percent_of_their_mean_size": 6.7}, "rev-vdW-DF2 against r²SCAN+rVV10": {"on_each_member's_sign": {"agree": 5, "disagree": 0}, "on_each_pair's_order": {"agree": 10, "disagree": 0}, "mean_difference": -0.162, "mean_absolute_difference_as_percent_of_the_mean_size": 4.6, "mean_absolute_difference_in_changes_between_members_as_percent_of_their_mean_size": 1.9}}}, {"quantity": "heaped less flat, for the whole cluster (positive if flat is lower), in eV", "methods_and_checks": ["Slab DFT in our DFT code, on the lowest flat and heaped clusters that a search with learned potentials and DFT found. Each semilocal method relaxed those, and any hybrid's or VASP's values are single points. A positive binding is a gain. One that breaks or much stretches a bond of the slab counts as reacted, and is used only where no other was found, or where most clusters react. A cluster is heaped if an atom sits on top of others, or stands over 1.2 Å above one and clearly further from the slab, so an upright one counts. Any other is called flat, and can be tilted, puckered or even three-dimensional. Either may be a saddle. This method missed our own marks against measurements. In r²SCAN+rVV10, dimers' binding on metals had a median error of 47% (0.09 eV; always guessing the measured median gives 34%), too strong in 6 of 14, with the right sign in 10 of 11 changes over 0.1 eV. Lone atoms' binding, nearly all on metals, had a median error of 26% (0.53 eV; always guessing the measured median gives 15%), too strong in 21 of 26, with the right sign in 48 of 62 changes over 0.1 eV. Whether the flat cluster of six is the lower gave the observed wetting in 50 of 59 pairs, and wrongly said 'wets' in 9 and 'does not wet' in 0, while guessing that metals alone are wetted gets 50. No nitride, silica or passivated face was among these. The search can miss a form's lowest cluster, and the slab, its mesh or a sheet's cell can be too small. A search of twice the effort from another seed, on 25 random pairs whose surface mostly stays intact, ended over 0.1 eV lower for 8 of 129 structures and as much higher for 1 (by at most 1.2 eV, or 11% of that one's binding against free atoms). It found 6 forms that the first hadn't, and missed 3. With a denser mesh (and a metal one layer thicker) or a wider sheet, the binding per atom of 12 clusters of four against free atoms moved by at most 0.09 eV (2%). Heaped less flat moved by at most 0.11 eV (10% of its mean size), but for one case whose new search missed the lowest heap, by 2.0 eV."], "members": [{"member": "4 atoms", "r²SCAN+rVV10": 0.76, "PBEsol": 1.01, "rev-vdW-DF2": 0.83, "HSE06+D3(BJ)": 0.88}, {"member": "5 atoms", "note": "Its flat form's atoms differ in height by 1.1 Å, so that form isn't a level layer. Its own record lists doubts.", "r²SCAN+rVV10": -2.37, "PBEsol": -2.46, "rev-vdW-DF2": -2.36}, {"member": "6 atoms", "note": "Its flat form's atoms differ in height by 1.0 Å, so that form isn't a level layer. Its own record lists doubts.", "r²SCAN+rVV10": -1.91, "PBEsol": -1.95, "rev-vdW-DF2": -1.89, "HSE06+D3(BJ)": -1.63}], "agreement": {"margin": 0.05, "all methods": {"on_each_member's_sign": {"agree": 3, "disagree": 0}, "on_each_pair's_order": {"agree": 3, "disagree": 0}}, "PBEsol against r²SCAN+rVV10": {"on_each_member's_sign": {"agree": 3, "disagree": 0}, "on_each_pair's_order": {"agree": 3, "disagree": 0}, "mean_difference": 0.04, "mean_absolute_difference_as_percent_of_the_mean_size": 7.5, "mean_absolute_difference_in_changes_between_members_as_percent_of_their_mean_size": 10.9}, "rev-vdW-DF2 against r²SCAN+rVV10": {"on_each_member's_sign": {"agree": 3, "disagree": 0}, "on_each_pair's_order": {"agree": 3, "disagree": 0}, "mean_difference": 0.0333, "mean_absolute_difference_as_percent_of_the_mean_size": 2.0, "mean_absolute_difference_in_changes_between_members_as_percent_of_their_mean_size": 1.9}, "HSE06+D3(BJ) against r²SCAN+rVV10": {"on_each_member's_sign": {"agree": 2, "disagree": 0}, "on_each_pair's_order": {"agree": 1, "disagree": 0}, "mean_difference": 0.2, "mean_absolute_difference_as_percent_of_the_mean_size": 15.0, "mean_absolute_difference_in_changes_between_members_as_percent_of_their_mean_size": 6.0}}}]}